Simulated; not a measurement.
{"series": "Defects between the sites in β-Ga2O3, at the charge +1", "what_changes": "the guest", "about": "These values are gathered from the members' own records, and the series may have further members that aren't given here. A pair of members is compared in the methods that have both. The methods disagree on it if two put it in opposite orders, each by more than any stated margin, and it's otherwise too close to tell if one is within that margin. Signs are counted likewise. A percentage is null where the mean size is within the margin. Agreement between methods doesn't show that they're right.", "quantities": [{"quantity": "the relaxation volume with the Fermi level tied to the conduction band's edge, in Å³", "methods_and_checks": ["Plane-wave PAW DFT, from supercells' stresses, with each method on its own lattice. Against measurements, and as a share of their mean size, HSE06 missed the volumes of 12 dopants in Si, Ge, GaAs and diamond by 20% on average, the pressure shifts of 16 levels in Si, Ge, GaAs and InP by 19%, and the traceless dipoles of 6 defects in Si and diamond by 26%, with every clear sign right. Most of those levels' shifts are largely the band's own. No other host was checked, and so no oxide or nitride."], "members": [{"member": "an interstitial Ga", "HSE06": 27.0, "DD-r²SCAN": 25.9, "r²SCAN": 26.8}, {"member": "an interstitial H", "HSE06": 10.3, "DD-r²SCAN": 9.9, "r²SCAN": 9.9}, {"member": "an interstitial Li", "HSE06": 13.0, "DD-r²SCAN": 12.8, "r²SCAN": 13.1}, {"member": "an interstitial N", "HSE06": 18.9, "DD-r²SCAN": 18.3, "r²SCAN": 18.4}, {"member": "an interstitial O", "HSE06": 16.8, "DD-r²SCAN": 16.3, "r²SCAN": 16.2}], "agreement": {"margin": 0.7, "all methods": {"on_each_member's_sign": {"agree": 5, "disagree": 0}, "on_each_pair's_order": {"agree": 10, "disagree": 0}}, "DD-r²SCAN against HSE06": {"on_each_member's_sign": {"agree": 5, "disagree": 0}, "on_each_pair's_order": {"agree": 10, "disagree": 0}, "mean_difference": -0.56, "mean_absolute_difference_as_percent_of_the_mean_size": 3.3, "mean_absolute_difference_in_changes_between_members_as_percent_of_their_mean_size": 5.1}, "r²SCAN against HSE06": {"on_each_member's_sign": {"agree": 5, "disagree": 0}, "on_each_pair's_order": {"agree": 10, "disagree": 0}, "mean_difference": -0.32, "mean_absolute_difference_as_percent_of_the_mean_size": 2.1, "mean_absolute_difference_in_changes_between_members_as_percent_of_their_mean_size": 4.3}}}]}